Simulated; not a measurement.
{"series": "Wet etching by F⁻, with 3 further water molecules: Si–GeH₃, with F or GeH₃ on the centre", "what_changes": "the number of GeH₃ groups on the centre", "about": "These values are gathered from the members' own records, and the series may have further members that aren't given here. A pair of members is compared in the methods that have both. The methods disagree on it if two put it in opposite orders, each by more than any stated margin, and it's otherwise too close to tell if one is within that margin. Signs are counted likewise. A percentage is null where the mean size is within the margin. Agreement between methods doesn't show that they're right.", "quantities": [{"quantity": "the free-energy barrier at 25 °C, in kJ/mol, as the largest rise from the separate reactants, their complex or an intermediate", "methods_and_checks": ["Each cluster is a free molecule, whose name gives the bond that breaks after a dash, or as atoms 1 and 2 of its SMILES, and one step's rate isn't a film's etch rate. The functionals' values are def2-TZVPD single points by PySCF 2.15.1, in SMD water unless another continuum is named, on B3LYP-D4's structures, which a learned potential proposed, and with B3LYP-D4's vibrations. Any CCSD(T) is Psi4 1.11's DLPNO, with MP2's correction to the basis limit and ωB97M-V's solvation. The separate reactants are the cluster alone, and the etchant with its waters, each at 1 mol/L but for water, which is pure. Every method's barrier is along the path whose top is the lowest found by ωB97M-V, though it may start from a minimum beside that path, and every method's highest free energy is on that same path, which needn't be the lowest by the other methods. These calculations missed their check against measurements. ωB97M-V's barriers are 13 kJ/mol (17%) off on average for molecules in water, and order 49 of 53 clearly different pairs rightly, but its differences are about as far off as the measured ones are large. Against films' etch rates it's 27 kJ/mol (30%) off for Si, Ge and their compounds, and 44 (54%) too low for metals' oxides. It orders only 24 of 35 clear pairs of films rightly, and wrongly makes nitride faster than silica in dilute HF, and Ge slower than Si in H₂O₂."], "members": [{"member": "SiF₃–GeH₃", "note": "Associative.", "ωB97M-V": 51.3, "PBE0-D3(BJ)": 55.7, "r²SCAN-D4": 43.9, "LC-ωPBE-D3(BJ)": 74.2, "CCSD(T)": 51.5, "ωB97M-V in C-PCM": 52.5}, {"member": "Si(GeH₃)F₂–GeH₃", "note": "Associative.", "ωB97M-V": 40.0, "PBE0-D3(BJ)": 47.6, "r²SCAN-D4": 43.4, "LC-ωPBE-D3(BJ)": 65.2, "ωB97M-V in C-PCM": 40.6}, {"member": "Si(GeH₃)₂F–GeH₃", "note": "Associative.", "ωB97M-V": 51.6, "PBE0-D3(BJ)": 62.7, "r²SCAN-D4": 48.9, "LC-ωPBE-D3(BJ)": 74.0, "ωB97M-V in C-PCM": 40.8}, {"member": "Si(GeH₃)₃–GeH₃", "note": "Associative.", "ωB97M-V": 104.7, "PBE0-D3(BJ)": 119.5, "r²SCAN-D4": 102.4, "LC-ωPBE-D3(BJ)": 125.3, "ωB97M-V in C-PCM": 93.9}], "agreement": {"margin": 4.0, "all methods": {"on_each_member's_sign": {"agree": 4, "disagree": 0}, "on_each_pair's_order": {"agree": 3, "disagree": 1, "too_close_to_tell": 2}}, "PBE0-D3(BJ) against ωB97M-V": {"on_each_member's_sign": {"agree": 4, "disagree": 0}, "on_each_pair's_order": {"agree": 5, "disagree": 0, "too_close_to_tell": 1}, "mean_difference": 9.48, "mean_absolute_difference_as_percent_of_the_mean_size": 15.3, "mean_absolute_difference_in_changes_between_members_as_percent_of_their_mean_size": 17.8}, "r²SCAN-D4 against ωB97M-V": {"on_each_member's_sign": {"agree": 4, "disagree": 0}, "on_each_pair's_order": {"agree": 4, "disagree": 0, "too_close_to_tell": 2}, "mean_difference": -2.25, "mean_absolute_difference_as_percent_of_the_mean_size": 6.4, "mean_absolute_difference_in_changes_between_members_as_percent_of_their_mean_size": 16.9}, "LC-ωPBE-D3(BJ) against ωB97M-V": {"on_each_member's_sign": {"agree": 4, "disagree": 0}, "on_each_pair's_order": {"agree": 5, "disagree": 0, "too_close_to_tell": 1}, "mean_difference": 22.8, "mean_absolute_difference_as_percent_of_the_mean_size": 36.8, "mean_absolute_difference_in_changes_between_members_as_percent_of_their_mean_size": 7.4}, "ωB97M-V in C-PCM against ωB97M-V": {"on_each_member's_sign": {"agree": 4, "disagree": 0}, "on_each_pair's_order": {"agree": 4, "disagree": 0, "too_close_to_tell": 2}, "mean_difference": -4.95, "mean_absolute_difference_as_percent_of_the_mean_size": 9.5, "mean_absolute_difference_in_changes_between_members_as_percent_of_their_mean_size": 24.4}}}, {"quantity": "the path's highest free energy above the separate reactants at 25 °C, in kJ/mol", "methods_and_checks": ["Each cluster is a free molecule, whose name gives the bond that breaks after a dash, or as atoms 1 and 2 of its SMILES, and one step's rate isn't a film's etch rate. The functionals' values are def2-TZVPD single points by PySCF 2.15.1, in SMD water unless another continuum is named, on B3LYP-D4's structures, which a learned potential proposed, and with B3LYP-D4's vibrations. Any CCSD(T) is Psi4 1.11's DLPNO, with MP2's correction to the basis limit and ωB97M-V's solvation. The separate reactants are the cluster alone, and the etchant with its waters, each at 1 mol/L but for water, which is pure. Every method's barrier is along the path whose top is the lowest found by ωB97M-V, though it may start from a minimum beside that path, and every method's highest free energy is on that same path, which needn't be the lowest by the other methods. These calculations missed their check against measurements. ωB97M-V's barriers are 13 kJ/mol (17%) off on average for molecules in water, and order 49 of 53 clearly different pairs rightly, but its differences are about as far off as the measured ones are large. Against films' etch rates it's 27 kJ/mol (30%) off for Si, Ge and their compounds, and 44 (54%) too low for metals' oxides. It orders only 24 of 35 clear pairs of films rightly, and wrongly makes nitride faster than silica in dilute HF, and Ge slower than Si in H₂O₂."], "members": [{"member": "SiF₃–GeH₃", "ωB97M-V": 30.7, "PBE0-D3(BJ)": 38.2, "r²SCAN-D4": 28.5, "LC-ωPBE-D3(BJ)": 58.0, "CCSD(T)": 33.4, "ωB97M-V in C-PCM": 35.4}, {"member": "Si(GeH₃)F₂–GeH₃", "ωB97M-V": 32.6, "PBE0-D3(BJ)": 47.6, "r²SCAN-D4": 37.1, "LC-ωPBE-D3(BJ)": 65.2, "ωB97M-V in C-PCM": 39.3}, {"member": "Si(GeH₃)₂F–GeH₃", "ωB97M-V": 51.6, "PBE0-D3(BJ)": 62.7, "r²SCAN-D4": 48.9, "LC-ωPBE-D3(BJ)": 74.0, "ωB97M-V in C-PCM": 40.8}, {"member": "Si(GeH₃)₃–GeH₃", "ωB97M-V": 104.7, "PBE0-D3(BJ)": 119.5, "r²SCAN-D4": 102.4, "LC-ωPBE-D3(BJ)": 125.3, "ωB97M-V in C-PCM": 93.9}], "agreement": {"margin": 4.0, "all methods": {"on_each_member's_sign": {"agree": 4, "disagree": 0}, "on_each_pair's_order": {"agree": 4, "disagree": 0, "too_close_to_tell": 2}}, "PBE0-D3(BJ) against ωB97M-V": {"on_each_member's_sign": {"agree": 4, "disagree": 0}, "on_each_pair's_order": {"agree": 5, "disagree": 0, "too_close_to_tell": 1}, "mean_difference": 12.1, "mean_absolute_difference_as_percent_of_the_mean_size": 22.0, "mean_absolute_difference_in_changes_between_members_as_percent_of_their_mean_size": 10.9}, "r²SCAN-D4 against ωB97M-V": {"on_each_member's_sign": {"agree": 4, "disagree": 0}, "on_each_pair's_order": {"agree": 5, "disagree": 0, "too_close_to_tell": 1}, "mean_difference": -0.675, "mean_absolute_difference_as_percent_of_the_mean_size": 5.3, "mean_absolute_difference_in_changes_between_members_as_percent_of_their_mean_size": 9.0}, "LC-ωPBE-D3(BJ) against ωB97M-V": {"on_each_member's_sign": {"agree": 4, "disagree": 0}, "on_each_pair's_order": {"agree": 5, "disagree": 0, "too_close_to_tell": 1}, "mean_difference": 25.7, "mean_absolute_difference_as_percent_of_the_mean_size": 46.9, "mean_absolute_difference_in_changes_between_members_as_percent_of_their_mean_size": 17.0}, "ωB97M-V in C-PCM against ωB97M-V": {"on_each_member's_sign": {"agree": 4, "disagree": 0}, "on_each_pair's_order": {"agree": 4, "disagree": 0, "too_close_to_tell": 2}, "mean_difference": -2.55, "mean_absolute_difference_as_percent_of_the_mean_size": 15.0, "mean_absolute_difference_in_changes_between_members_as_percent_of_their_mean_size": 28.2}}}]}